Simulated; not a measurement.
{"title": "P dissolved in IrO₂, between its sites and at its vacancies", "series": ["Light impurities in IrO₂, at Ir vacancies", "Light impurities in IrO₂, at O vacancies", "Light impurities in IrO₂, between the sites", "P in conducting borides, oxides and phosphides, at vacancies", "P in conducting borides, oxides and phosphides, between the sites"], "method": "Plane-wave PAW DFT in VASP 6.6.1, in a neutral periodic cell of the ideal crystal, of fixed size, with no spin–orbit coupling. The supercells have no spin, though PBEsol tested the guest's main structures for a moment. The learned potentials PET-MAD-S 1.6 and PET-OMat-S 1.0 proposed structures and shaped the optimiser's steps, and give none of the values. r²SCAN relaxed them with quicker settings: a coarse 2×2×2 k-mesh, a smearing of 0.2 eV, a cutoff of 400 eV, and softer PAW datasets, some with fewer semicore shells. Those also gave the guest's force constants, by central differences with the host held still. Its final energies are single points at 500 eV, with the recommended or harder datasets, on a 5×5×5 mesh in the coarse mesh's density (Harris's energy), extrapolated from a smearing of 0.1 eV to none. For those each structure was given any symmetry that it had within 0.1 Å, and stretched to those datasets' lattice, which was relaxed at 800 eV. r²SCAN+rVV10, PBEsol and RPBE gave single points at those structures on the coarse mesh, stretched to each one's own lattice (for r²SCAN+rVV10 only to first order, by the pressure), and take r²SCAN's correction for the mesh and its force constants. Each relaxed its own gases and elements.", "search": "Each potential relaxed the guest from starts all over the crystal and within 2.8 Å of each vacancy, and shook the lowest forms. Forms with a neighbour of another element in the vacancy, and the guest at that neighbour's site, were also sought. r²SCAN screened the unlike low ones by single points, and relaxed the likeliest. A lower form can be missed, and the guest meets no other defect or guest. Twenty random cases were searched again, harder and from another seed but with the same potentials. They gave no lower interstitial, and one trap that was 0.04 eV lower. ", "definitions": "A solution energy is that of putting one guest atom in the crystal, in the lowest form found, and is positive where that costs energy. It's static unless it has the zero-point energies, of the guest and the gas alone. At a vacancy the guest may take the empty site or lie beside it, and the removed atom joins its own pure element (face-centred cubic Ir; O₂ gas), so those energies are lower in a crystal that is poor in that element, and the sites are not for one equilibrium. A binding energy is that gained when an interstitial guest meets a vacancy that is already there. A solubility is the guests per host atom in equilibrium with 1 bar of each named gas, for an ideal gas and guests that don't meet. Above about −2 it only says how far the guest's activity must fall for the solution to be dilute, and any compound that the guest forms with the host would cap it. Values at a temperature count the guest's own harmonic vibrations and its equivalent places, but not the host's vibrations, expansion, melting or changes of phase, which can be worth a decade or two. A relaxation volume is the defect's swelling of the crystal at a fixed shape: the rise in the cell's pressure times its volume, over the bulk modulus for an even scaling of the perfect crystal. A free crystal's can differ much where the crystal is anisotropic or its atoms shift under pressure, and a small one even in sign. The strain energy is roughly what the even swelling would release, and hasn't been taken off.", "known_errors": "We found no sound measurement for this sort of guest and host, so these values are unchecked. In tests, a still finer mesh moved solution and binding energies by up to 0.07 eV (6%) in eight cases, harder datasets at 600 eV by up to 0.04 eV (1%) in six, and a self-consistent density moved five solution energies by up to 0.03 eV (1%). Seventeen metals' vacancies were within 3% of a second program's. The fine mesh's own correction can be 0.6 eV (20 to 60%), so the other methods, which borrow it, aren't wholly independent. The cell's size wasn't tested. Relaxation volumes come from the coarse mesh, and were up to 12% off for five interstitials, and probably about 20% for copper's vacancy, though one doubtful test gave 50%.", "host": {"name": "IrO₂", "structure": "rutile", "space_group": "P4_2/mnm (136)", "r²SCAN lattice constants, Å": [4.505, 4.505, 3.177], "r²SCAN bulk modulus, under a uniform stretch with no relaxation, GPa": 307, "supercell": "144 sites, about 13 Å or more from their images", "formation energy, eV per atom": {"r²SCAN": -0.89, "r²SCAN+rVV10": -0.94, "PBEsol": -0.85, "RPBE": -0.58}, "r²SCAN mean Bader charges, e": {"Ir": 1.75, "O": -0.87}}, "forms": {"as an interstitial": {"solution energy, eV": {"from P₂ gas": {"static": {"r²SCAN": 0.73, "r²SCAN+rVV10": 0.63, "PBEsol": 1.26, "RPBE": 1.33}, "with zero-point energies": {"r²SCAN": 0.82, "r²SCAN+rVV10": 0.72, "PBEsol": 1.35, "RPBE": 1.43}}, "from PH₃, leaving H₂": {"static": {"r²SCAN": 1.7, "r²SCAN+rVV10": 1.6, "PBEsol": 2.33, "RPBE": 2.14}, "with zero-point energies": {"r²SCAN": 1.58, "r²SCAN+rVV10": 1.48, "PBEsol": 2.22, "RPBE": 2.03}}}, "agreement": "r²SCAN, r²SCAN+rVV10, PBEsol and RPBE put the static solution energy from P₂ gas from 0.63 to 1.33 eV, a spread of 96% of r²SCAN's value.", "log₁₀ of the solubility in this form": {"under P₂": {"100 °C": {"r²SCAN": -15.9, "r²SCAN+rVV10": -14.6, "PBEsol": -23.1, "RPBE": -24.1}, "400 °C": {"r²SCAN": -11.2, "r²SCAN+rVV10": -10.4, "PBEsol": -15.2, "RPBE": -15.8}, "800 °C": {"r²SCAN": -9.0, "r²SCAN+rVV10": -8.5, "PBEsol": -11.5, "RPBE": -11.8}}, "under PH₃ and H₂": {"100 °C": {"r²SCAN": -22.2, "r²SCAN+rVV10": -20.9, "PBEsol": -30.8, "RPBE": -28.3}, "400 °C": {"r²SCAN": -12.3, "r²SCAN+rVV10": -11.5, "PBEsol": -17.0, "RPBE": -15.7}, "800 °C": {"r²SCAN": -7.5, "r²SCAN+rVV10": -7.1, "PBEsol": -10.5, "RPBE": -9.7}}}, "r²SCAN's lowest form": {"form": "The guest lies 0.8 Å from the nearest site, which is one of Ir. Site with no atom of its own within 0.7 Å: Ir (0.8 Å from the guest). An atom of Ir (2.1 Å from the guest) lies off the sites, or shares one.", "guest's nearest atoms' distances, Å": {"O": [1.55, 1.57, 1.57]}, "guest's Bader charge, e": 2.99, "guest's Bader volume, Å³": 4.6, "quanta of the guest's vibrations, meV": [75, 81, 82], "relaxation volume, Å³": 17.0, "strain energy of the fixed cell, eV": 0.18, "atoms around the guest (x y z from it, Å)": "O 0.88 1.27 0.00; O 0.21 -0.71 -1.39; O 0.21 -0.71 1.39; Ir -1.99 0.59 0.00; O -2.19 -1.38 0.00; O 2.40 -1.38 0.00; O -1.95 0.91 -1.89; O -1.95 0.91 1.89; Ir 1.52 -2.24 -1.59; Ir 1.52 -2.24 1.59; O 0.64 -3.08 0.00; Ir 1.52 2.31 -1.63; Ir 1.52 2.31 1.63; Ir -0.82 0.08 -3.21; Ir -0.82 0.08 3.21; O 2.90 0.92 -1.60; O 2.90 0.92 1.60"}}, "at the Ir vacancy": {"lone vacancy's formation energy, eV": {"r²SCAN": 3.89, "r²SCAN+rVV10": 3.99, "PBEsol": 3.05, "RPBE": 2.29}, "solution energy, with the making of the vacancy, eV": {"from P₂ gas": {"static": {"r²SCAN": -2.88, "r²SCAN+rVV10": -3.2, "PBEsol": -3.1, "RPBE": -2.05}, "with zero-point energies": {"r²SCAN": -2.83, "r²SCAN+rVV10": -3.15, "PBEsol": -3.05, "RPBE": -2.0}}, "from PH₃, leaving H₂": {"static": {"r²SCAN": -1.91, "r²SCAN+rVV10": -2.22, "PBEsol": -2.03, "RPBE": -1.25}, "with zero-point energies": {"r²SCAN": -2.08, "r²SCAN+rVV10": -2.39, "PBEsol": -2.19, "RPBE": -1.4}}}, "binding energy, eV": {"static": {"r²SCAN": 7.5, "r²SCAN+rVV10": 7.82, "PBEsol": 7.41, "RPBE": 5.68}, "with zero-point energies": {"r²SCAN": 7.54, "r²SCAN+rVV10": 7.86, "PBEsol": 7.46, "RPBE": 5.72}}, "agreement": "r²SCAN, r²SCAN+rVV10, PBEsol and RPBE put the static binding energy from 5.68 to 7.82 eV, a spread of 29% of r²SCAN's value.", "log₁₀ of the vacancies per host atom that would trap half of the guests": {"100 °C": {"r²SCAN": -102.0, "r²SCAN+rVV10": -106.3, "PBEsol": -100.8, "RPBE": -77.3}, "400 °C": {"r²SCAN": -56.7, "r²SCAN+rVV10": -59.1, "PBEsol": -56.0, "RPBE": -43.0}, "800 °C": {"r²SCAN": -35.7, "r²SCAN+rVV10": -37.2, "PBEsol": -35.3, "RPBE": -27.2}}, "in r²SCAN": {"form": "The guest is on a site of Ir, 0.0 Å from its centre.", "guest's nearest atoms' distances, Å": {"O": [1.77, 1.77, 1.77, 1.77, 1.78, 1.78]}, "guest's Bader charge, e": 3.5, "guest's Bader volume, Å³": 3.4, "quanta of the guest's vibrations, meV": [43, 53, 54], "relaxation volume, Å³": -9.8, "strain energy of the fixed cell, eV": 0.06, "atoms around the guest (x y z from it, Å)": "O -0.80 0.80 1.35; O 0.80 -0.80 1.35; O -0.80 0.80 -1.35; O 0.80 -0.80 -1.35; O 1.26 1.26 0.00; O -1.26 -1.26 0.00; Ir 0.00 0.00 3.08; Ir 0.00 0.00 -3.08; O -1.42 3.16 0.00; O -3.16 1.42 0.00; O 3.16 -1.42 0.00; O 1.42 -3.16 0.00"}}, "at the O vacancy": {"lone vacancy's formation energy, eV": {"r²SCAN": 3.6, "r²SCAN+rVV10": 3.71, "PBEsol": 3.5, "RPBE": 2.9}, "solution energy, with the making of the vacancy, eV": {"from P₂ gas": {"static": {"r²SCAN": 1.75, "r²SCAN+rVV10": 1.72, "PBEsol": 1.67, "RPBE": 1.49}, "with zero-point energies": {"r²SCAN": 1.82, "r²SCAN+rVV10": 1.79, "PBEsol": 1.74, "RPBE": 1.56}}, "from PH₃, leaving H₂": {"static": {"r²SCAN": 2.72, "r²SCAN+rVV10": 2.7, "PBEsol": 2.74, "RPBE": 2.3}, "with zero-point energies": {"r²SCAN": 2.58, "r²SCAN+rVV10": 2.55, "PBEsol": 2.6, "RPBE": 2.16}}}, "binding energy, eV": {"static": {"r²SCAN": 2.57, "r²SCAN+rVV10": 2.61, "PBEsol": 3.09, "RPBE": 2.74}, "with zero-point energies": {"r²SCAN": 2.6, "r²SCAN+rVV10": 2.63, "PBEsol": 3.12, "RPBE": 2.77}}, "agreement": "r²SCAN, r²SCAN+rVV10, PBEsol and RPBE put the static binding energy from 2.57 to 3.09 eV, a spread of 20% of r²SCAN's value.", "log₁₀ of the vacancies per host atom that would trap half of the guests": {"100 °C": {"r²SCAN": -35.1, "r²SCAN+rVV10": -35.6, "PBEsol": -42.1, "RPBE": -37.4}, "400 °C": {"r²SCAN": -19.6, "r²SCAN+rVV10": -19.8, "PBEsol": -23.4, "RPBE": -20.8}, "800 °C": {"r²SCAN": -12.4, "r²SCAN+rVV10": -12.5, "PBEsol": -14.8, "RPBE": -13.2}}, "in r²SCAN": {"form": "The guest is on a site of O, 0.07 Å from its centre.", "guest's nearest atoms' distances, Å": {"Ir": [2.07, 2.11, 2.11], "O": [2.52]}, "guest's Bader charge, e": 0.77, "guest's Bader volume, Å³": 12.3, "quanta of the guest's vibrations, meV": [35, 68, 84], "relaxation volume, Å³": 10.7, "strain energy of the fixed cell, eV": 0.07, "atoms around the guest (x y z from it, Å)": "Ir -1.46 -1.46 0.00; Ir 0.93 0.93 1.64; Ir 0.93 0.93 -1.64; O 1.78 1.78 0.00; O -2.30 -0.57 1.61; O -0.57 -2.30 1.61; O -2.30 -0.57 -1.61; O -0.57 -2.30 -1.61; O -0.45 2.35 1.61; O 2.35 -0.45 1.61; O -0.45 2.35 -1.61; O 2.35 -0.45 -1.61; O -2.69 1.73 0.00; O 1.73 -2.69 0.00; O 0.05 0.05 3.21; O 0.05 0.05 -3.21; Ir -1.34 3.18 0.00; Ir 3.18 -1.34 0.00"}}}, "run_times": ["a perfect crystal, relaxed in r²SCAN in VASP, 3 runs (1 to 6 atoms): 86 to 685 s each on 32 vCPUs (AMD EPYC, Intel Xeon).", "a perfect crystal, relaxed in PBEsol in VASP, 2 runs (1 to 6 atoms): 42 to 514 s each on 32 vCPUs (AMD EPYC).", "a perfect crystal, relaxed in RPBE in VASP, 2 runs (1 to 6 atoms): 52 to 470 s each on 32 vCPUs (AMD EPYC).", "a perfect crystal, relaxed in r²SCAN+rVV10 in VASP, 2 runs (1 to 6 atoms): 92 to 683 s each on 32 vCPUs (AMD EPYC).", "a reference gas, relaxed in r²SCAN in VASP, with its vibrations, 4 runs (2 to 4 atoms): 186 to 478 s each on 16 vCPUs (AMD EPYC).", "a reference gas, relaxed in PBEsol in VASP, with its vibrations, 4 runs (2 to 4 atoms): 65 to 297 s each on 16 vCPUs (AMD EPYC, Intel Xeon).", "a reference gas, relaxed in RPBE in VASP, with its vibrations, 4 runs (2 to 4 atoms): 90 to 297 s each on 16 vCPUs (AMD EPYC).", "a reference gas, relaxed in r²SCAN+rVV10 in VASP, with its vibrations, 4 runs (2 to 4 atoms): 446 to 1,077 s each on 16 vCPUs (AMD EPYC).", "single points in r²SCAN and r²SCAN+rVV10 in VASP, with Bader charges by critic2, and r²SCAN's levels on the fine mesh, 12 runs (143 to 145 atoms): 5,227 to 21,227 s each on 32 vCPUs (AMD EPYC, Intel Xeon).", "a PBEsol single point in VASP, on the coarse mesh, 12 runs (143 to 145 atoms): 1,061 to 1,734 s each on 16 vCPUs (AMD EPYC, Intel Xeon).", "a RPBE single point in VASP, on the coarse mesh, 12 runs (143 to 145 atoms): 1,316 to 1,995 s each on 16 vCPUs (AMD EPYC, Intel Xeon).", "a search for forms and paths with the learned potential PET-MAD-S 1.6, which only proposes structures (145 atoms): 4,179 s on 8 vCPUs (Intel Xeon).", "a search for forms and paths with the learned potential PET-OMat-S 1.0, which only proposes structures (145 atoms): 1,151 s on 8 vCPUs (Intel Xeon).", "the choice of the next runs, with any further paths from the learned potential PET-MAD-S 1.6, 9 runs: 2 to 5 s each on 4 vCPUs (AMD EPYC, Intel Xeon).", "a r²SCAN single point in VASP, to screen a proposed structure, 73 runs (144 to 145 atoms): 826 to 5,238 s each on 16 vCPUs (AMD EPYC, Intel Xeon).", "a r²SCAN relaxation in VASP, with the guest's force constants, 4 runs (144 to 145 atoms): 2,688 to 4,772 s each on 32 vCPUs (AMD EPYC, Intel Xeon).", "a r²SCAN search for a saddle in VASP, with the guest's force constants and a descent to its ends, 8 runs (145 atoms): 3,177 to 15,642 s each on 32 vCPUs (AMD EPYC, Intel Xeon).", "a r²SCAN search for a saddle in VASP, from an elastic band, with the guest's force constants and a descent to its ends (145 atoms): 14,671 s on 32 vCPUs (AMD EPYC).", "PBEsol single points in VASP, with and without spin, 4 runs (144 to 145 atoms): 2,553 to 3,395 s each on 16 vCPUs (AMD EPYC, Intel Xeon).", "a search for single sites' forms with the learned potential PET-MAD-S 1.6, which only proposes structures, 2 runs (143 atoms): 1,388 to 1,789 s each on 4 vCPUs (AMD EPYC).", "a search for single sites' forms with the learned potential PET-OMat-S 1.0, which only proposes structures, 2 runs (143 atoms): 1,031 to 1,312 s each on 4 vCPUs (AMD EPYC).", "a r²SCAN relaxation in VASP, 2 runs (143 atoms): 1,878 to 2,682 s each on 32 vCPUs (AMD EPYC).", "a search for the guest's forms at a vacancy with the learned potential PET-MAD-S 1.6, which only proposes structures, 4 runs (144 atoms): 447 to 618 s each on 8 vCPUs (AMD EPYC).", "a search for the guest's forms at a vacancy with the learned potential PET-OMat-S 1.0, which only proposes structures, 2 runs (144 atoms): 172 to 258 s each on 8 vCPUs (AMD EPYC, Intel Xeon)."]}